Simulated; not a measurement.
{"material": "amorphous La₅₈Si₄₂ oxynitride with 10% N", "family": "silicate, aluminate and oxynitride glasses", "design": {"Al": 0, "Mg": 0, "Sr": 0, "La": 58, "Y": 0, "Sc": 0, "Ta": 0, "Ti": 0, "nitrogen": 10}, "nominal_atomic_percent": {"La": 22.07, "Si": 15.98, "O": 55.76, "N": 6.2}, "method": "One small cell of this glass, which a learned potential quenched from the melt. r²SCAN in the DFT code relaxed the atoms without spin, in a cell whose volume the potential had set, and HSE06 was run on the result. A gap lies between a cell's highest filled and lowest empty levels at Γ, so tail and defect states count. The formation energy is from the elements' crystals and O₂ and N₂ molecules, with no correction. The quench is many orders of magnitude faster than any real melt's, and the glass has no hydrogen or pores, so a deposited film may be denser or lighter. This composition may crystallise, unmix or lose nitrogen when it is really melted.", "check_against_measurements": "None of these values has been checked against measurements.", "atoms_in_the_cell": {"La": 19, "N": 5, "O": 47, "Si": 13}, "shows_crystalline_order": false, "formation_energy_ev_per_atom": -3.218, "r2scan_gap_ev": 3.419, "hse06_gap_ev": 4.356, "relaxation": {"converged": true, "steps": 22, "energy_change_ev": -0.264, "largest_force_left_ev_per_angstrom": 0.036}, "structure_from_the_learned_potential": {"cubic_cell_side_angstrom": 10.802, "positions_angstrom": {"La": [[1.918, 9.304, 2.753], [9.272, 9.378, 5.107], [1.552, 1.754, 0.316], [9.633, 5.261, 1.527], [3.241, 1.667, 3.992], [0.72, 7.913, 10.191], [9.237, 6.663, 7.881], [5.183, 0.326, 0.618], [2.047, 8.137, 6.338], [8.169, 3.337, 9.252], [3.814, 6.289, 9.202], [5.541, 8.34, 4.446], [8.548, 8.765, 1.464], [8.752, 2.816, 5.604], [9.215, 10.559, 8.689], [2.44, 3.694, 7.105], [5.862, 3.957, 2.189], [5.244, 0.774, 7.27], [2.613, 5.692, 3.101]], "N": [[8.19, 8.776, 7.065], [9.397, 5.655, 5.583], [5.888, 4.842, 10.298], [9.811, 5.119, 9.794], [6.583, 6.943, 8.51]], "O": [[0.898, 4.129, 0.662], [7.729, 4.683, 3.679], [3.013, 0.241, 1.699], [1.495, 5.649, 5.703], [7.252, 4.55, 7.379], [7.745, 6.632, 0.472], [4.543, 2.688, 0.53], [5.33, 7.429, 10.751], [4.602, 5.638, 7.1], [0.255, 7.707, 4.744], [3.782, 0.319, 9.459], [10.546, 7.387, 1.448], [4.905, 10.71, 4.704], [2.874, 8.572, 8.855], [8.666, 1.851, 7.625], [5.38, 8.818, 6.819], [9.196, 1.793, 2.452], [5.144, 8.987, 2.024], [7.666, 0.215, 0.821], [6.701, 6.327, 5.642], [5.92, 2.304, 9.122], [2.981, 7.487, 1.171], [6.608, 9.96, 8.858], [8.079, 7.375, 3.734], [9.892, 0.95, 4.699], [2.433, 10.639, 7.325], [1.249, 1.948, 6.053], [0.95, 3.157, 9.013], [3.69, 3.845, 9.106], [1.232, 10.427, 9.801], [0.355, 7.734, 7.816], [3.982, 2.292, 6.201], [5.009, 6.352, 2.419], [9.397, 8.774, 10.095], [0.276, 5.306, 3.446], [3.182, 7.805, 4.191], [1.752, 10.37, 4.898], [7.698, 2.958, 0.811], [0.988, 1.628, 2.761], [3.747, 3.82, 3.297], [10.737, 10.401, 6.826], [1.613, 5.718, 9.382], [6.904, 1.466, 5.351], [5.783, 1.525, 2.875], [9.73, 1.538, 10.642], [7.267, 10.101, 3.787], [10.367, 10.156, 2.658]], "Si": [[1.223, 0.365, 6.248], [0.098, 6.055, 4.893], [8.55, 1.57, 0.974], [0.595, 4.506, 9.865], [2.588, 10.188, 8.921], [6.555, 6.386, 10.235], [6.302, 0.585, 4.113], [10.398, 0.928, 3.165], [6.675, 8.683, 7.826], [4.609, 7.585, 1.432], [6.217, 5.779, 7.152], [8.017, 5.999, 4.62], [5.014, 3.408, 9.927]]}}, "structure_relaxed_by_dft": {"cubic_cell_side_angstrom": 10.802, "positions_angstrom": {"La": [[1.906, 9.316, 2.751], [9.378, 9.456, 5.109], [1.925, 1.833, 0.287], [9.721, 5.178, 1.49], [3.325, 1.618, 4.109], [0.659, 7.907, 10.167], [9.195, 6.768, 7.877], [5.247, 0.225, 0.572], [2.147, 8.166, 6.367], [8.044, 3.39, 9.284], [3.807, 6.331, 9.191], [5.689, 8.379, 4.54], [8.521, 8.687, 1.486], [8.796, 2.824, 5.683], [9.084, 10.547, 8.733], [2.518, 3.696, 7.106], [5.895, 3.906, 2.295], [5.668, 0.99, 7.24], [2.707, 5.726, 3.258]], "N": [[7.968, 8.86, 6.955], [9.444, 5.702, 5.602], [5.824, 4.795, 10.32], [9.829, 5.133, 9.722], [6.57, 6.874, 8.522]], "O": [[0.979, 4.125, 0.533], [7.781, 4.685, 3.711], [3.187, 0.099, 1.706], [1.534, 5.69, 5.713], [7.228, 4.478, 7.324], [7.736, 6.505, 0.506], [4.366, 2.685, 0.621], [5.326, 7.383, 10.775], [4.601, 5.538, 7.115], [0.331, 7.719, 4.669], [3.583, 0.446, 9.586], [10.524, 7.358, 1.424], [5.058, 10.748, 4.806], [2.831, 8.627, 8.944], [8.094, 1.739, 7.576], [5.171, 8.61, 6.902], [9.604, 1.872, 2.043], [5.374, 8.886, 2.043], [7.753, 0.168, 0.879], [6.713, 6.3, 5.657], [5.836, 2.234, 9.318], [3.045, 7.529, 1.284], [6.432, 9.855, 8.944], [8.075, 7.396, 3.774], [9.835, 1.101, 4.486], [2.236, 10.646, 7.425], [1.378, 1.972, 5.923], [0.942, 3.161, 8.877], [3.606, 3.82, 9.199], [1.135, 10.422, 9.927], [0.26, 7.972, 7.731], [4.093, 2.269, 6.301], [5.024, 6.254, 2.432], [9.303, 8.676, 10.058], [0.332, 5.296, 3.453], [3.296, 7.875, 4.253], [1.59, 10.266, 5.03], [7.642, 2.93, 0.885], [1.209, 1.392, 2.767], [3.796, 3.785, 3.469], [10.49, 0.012, 6.836], [1.619, 5.734, 9.231], [6.928, 1.72, 5.072], [5.738, 1.417, 2.758], [9.385, 1.619, 10.256], [7.368, 10.156, 3.795], [10.348, 10.128, 2.643]], "Si": [[1.144, 0.428, 6.298], [0.138, 6.087, 4.88], [8.553, 1.573, 0.848], [0.604, 4.502, 9.747], [2.477, 10.229, 9.009], [6.533, 6.323, 10.262], [6.364, 0.613, 4.029], [10.487, 0.927, 3.028], [6.52, 8.635, 7.847], [4.678, 7.54, 1.494], [6.209, 5.713, 7.143], [8.056, 6.006, 4.638], [4.91, 3.375, 10.026]]}}, "run_times": ["a learned potential's quench at 7 K/ps in LAMMPS, 4 melts to a run, 4 runs (400 to 402 atoms): 3,733 to 4,779 s each on 4 vCPUs (AMD EPYC).", "a learned potential's quench of 6 small cells in LAMMPS (79 atoms): 173 s on 4 vCPUs (AMD EPYC).", "r²SCAN relaxation, 6 runs (79 to 84 atoms): 39 to 225 s each on 16 vCPUs (AMD EPYC, Intel Xeon).", "r²SCAN single point, 6 runs (79 to 84 atoms): 7 to 13 s each on 16 vCPUs (AMD EPYC).", "HSE06 single point, 6 runs (79 to 84 atoms): 21 to 40 s each on 16 vCPUs (AMD EPYC, Intel Xeon)."]}